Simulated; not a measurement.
{"series": "The size of Be on a site of Si in crystals with a gap, at the charge 0", "what_changes": "the host", "about": "These values are gathered from the members' own records, and the series may have further members that aren't given here. A pair of members is compared in the methods that have both. The methods disagree on it if two put it in opposite orders, each by more than any stated margin, and it's otherwise too close to tell if one is within that margin. Signs are counted likewise. A percentage is null where the mean size is within the margin. Agreement between methods doesn't show that they're right.", "quantities": [{"quantity": "the relaxation volume, in Å³", "methods_and_checks": ["Plane-wave PAW DFT, from supercells' stresses, with each method on its own lattice. Against measurements, and as a share of their mean size, HSE06 missed the volumes of 12 dopants in Si, Ge, GaAs and diamond by 20% on average, the pressure shifts of 16 levels in Si, Ge, GaAs and InP by 19%, and the traceless dipoles of 6 defects in Si and diamond by 26%, with every clear sign right. Most of those levels' shifts are largely the band's own. No other host was checked, and so no oxide or nitride."], "members": [{"member": "3C-SiC", "HSE06": 0.0, "DD-r²SCAN": 0.3, "r²SCAN": -0.5}, {"member": "4H-SiC", "HSE06": -0.4, "DD-r²SCAN": 0.0, "r²SCAN": -0.9}, {"member": "silicon", "HSE06": -5.9, "DD-r²SCAN": -5.8, "r²SCAN": -6.1}, {"member": "α-quartz", "note": "This volume probably depends on the supercell."}]}]}